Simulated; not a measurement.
{"property": "segregation of a dopant, solute or vacancy to a planar fault", "host": "Al3Sc", "host_structure": "L1₂", "fault": "superlattice intrinsic stacking fault on (1 1 1), with a shift of 1/3[-1 -1 2]", "guest": "Sc on a site of Al", "series": ["Guests on sites of Al at the superlattice intrinsic stacking fault on (1 1 1), with a shift of 1/3[-1 -1 2] in L1₂ Al3Sc"], "definition": "A segregation energy is that of the cell with the guest at a site, less that with it at the reference, 10.6 Å from the fault's middle. A negative one means that the fault binds the guest.", "method": "r²SCAN, with plane waves and PAW, in a fixed periodic cell of 120 sites, in which the faults lie 24 Å apart and the guest 10.0 Å from its images. The learned potential PET-MAD, which knows no charge, relaxed 15 starts, with the guest or its neighbours pushed off each site. r²SCAN relaxed every atom, from each ideal site, keeping each start's symmetry. The plane waves faded out smoothly about a cutoff of 330 eV, with Gaussian smearing of 0.2 eV, and energies are taken to zero width. It was relaxed on 3×3×1 k-points, and its energy is on 7×7×2. The DFT code's search for lower electronic states ran on each final structure, on the coarser mesh, and included magnetic ones. PBEsol and RPBE repeated the main sites as single points on r²SCAN's structures, at 300 and 300 eV. The structures were scaled by 0.996 for PBEsol and 1.013 for RPBE, which brings the pure host to that functional's own volume. There is no spin–orbit coupling, and no vibration or temperature. Neighbours are listed out to 3.53 Å, or to 1.22 times the nearest one's distance if that is more.", "known_errors": "These segregation energies haven't been checked against measurements. Wider or longer cells, or denser k-meshes, moved the energies of ten substitutional solutes in nonmagnetic elemental metals by 0.005 eV (5%) on average, and at most by 0.02. Larger cells weren't tried in compounds. A search with three times the starts and no symmetry changed one of 13 cases drawn at random, none of them an interstitial, by over 0.01 eV. That was Ni in TiN, by 0.06, which can leave its site in several directions. A metal's expansion is an estimate, corrected by the finer mesh's stress and a guessed stiffness, and can differ by 0.05 Å from its relaxed structure's.", "segregation_energy_on_the_site_nearest_the_fault's_middle_eV": {"r2SCAN": -0.12, "PBEsol": -0.134, "RPBE": -0.092}, "agreement": "The methods agree on the sign. They span 0.042, or 36% of their mean size.", "lowest_site_near_the_fault": {"height_ang": 3.5, "segregation_energy_eV": {"r2SCAN": -0.171, "PBEsol": -0.17, "RPBE": -0.148}}, "sites": [{"height_ang": 1.16, "segregation_energy_eV": {"r2SCAN": -0.12, "PBEsol": -0.134, "RPBE": -0.092}, "r2SCAN": {"without_the_guest": {"neighbours_ang": "2 Al at 2.744, 2 Al at 2.832, 2 Al at 2.854, 2 Sc at 2.891, 1 Sc at 2.910, 1 Sc at 2.919, 2 Al at 3.036", "bader_charge_e": -0.47}, "neighbours_ang": "2 Al at 2.861, 2 Al at 2.880, 2 Al at 2.906, 1 Sc at 2.910, 1 Al at 2.927, 1 Al at 2.933, 1 Sc at 2.957, 1 Sc at 2.970, 1 Sc at 2.975", "move_off_the_site_ang": 0.17, "bader_charge_e": 1.2, "segregation_on_the_coarser_mesh_eV": -0.117}}, {"height_ang": 3.5, "segregation_energy_eV": {"r2SCAN": -0.171, "PBEsol": -0.17, "RPBE": -0.148}, "r2SCAN": {"without_the_guest": {"neighbours_ang": "2 Al at 2.854, 2 Al at 2.877, 1 Sc at 2.881, 2 Al at 2.886, 3 Sc at 2.890, 2 Al at 2.903", "bader_charge_e": -0.37}, "neighbours_ang": "2 Al at 2.843, 2 Al at 2.891, 2 Al at 2.917, 2 Al at 2.937, 3 Sc at 2.966, 1 Sc at 2.986", "move_off_the_site_ang": 0.07, "bader_charge_e": 1.2, "segregation_on_the_coarser_mesh_eV": -0.183}}, {"height_ang": 5.86, "segregation_energy_eV": {"r2SCAN": 0.0}, "r2SCAN": {"without_the_guest": {"neighbours_ang": "6 Al at 2.888, 4 Sc at 2.892, 2 Al at 2.891", "bader_charge_e": -0.43}, "neighbours_ang": "3 Al at 2.901, 5 Al at 2.907, 2 Sc at 2.965, 1 Sc at 2.974, 1 Sc at 2.991", "move_off_the_site_ang": 0.01, "bader_charge_e": 1.21, "segregation_on_the_coarser_mesh_eV": -0.014}}, {"height_ang": 8.22, "segregation_energy_eV": {"r2SCAN": -0.022}, "r2SCAN": {"without_the_guest": {"neighbours_ang": "8 Al at 2.890, 3 Sc at 2.891, 1 Sc at 2.902", "bader_charge_e": -0.42}, "neighbours_ang": "5 Al at 2.904, 1 Al at 2.908, 2 Al at 2.913, 2 Sc at 2.965, 1 Sc at 2.979, 1 Sc at 2.989", "move_off_the_site_ang": 0.01, "bader_charge_e": 1.21, "segregation_on_the_coarser_mesh_eV": -0.027}}, {"height_ang": 10.58, "role": "the reference", "stands_at_eV": 0.0, "r2SCAN": {"without_the_guest": {"neighbours_ang": "8 Al at 2.891, 4 Sc at 2.890", "bader_charge_e": -0.42}, "neighbours_ang": "5 Al at 2.905, 2 Al at 2.910, 1 Al at 2.914, 2 Sc at 2.963, 1 Sc at 2.977, 1 Sc at 2.982", "move_off_the_site_ang": 0.0, "bader_charge_e": 1.21}}], "change_in_the_fault's_energy_for_each_percent_of_those_sites_mJ_per_m2": {"about": "It's an estimate for dilute guests spread at random, with no segregation. One part sums the energies on the 6 atomic planes of Al nearest the fault, and is uncertain by about 2.2, from the reference alone. The other is from the fault's own stress, as each per cent changes the lattice by +0.169%, taken as alike along all axes.", "r2SCAN": -15.9, "its_parts": {"from_the_sites": -9.7, "from_the_lattice": -6.3}}, "relaxation_volume_at_the_reference_from_the_cell's_pressure_r2SCAN_ang3": 11.5, "clean_fault_r2SCAN": {"energy_mJ_per_m2": 224, "expansion_along_the_normal_ang": -0.08, "volume_for_each_site_ang3": 17.03}, "perfect_crystal_r2SCAN": {"space_group": "Pm-3m (221)", "unstrained_cell_to_which_the_indices_refer": {"a_ang": 4.087, "b_ang": 4.087, "c_ang": 4.087, "alpha": 90.0, "beta": 90.0, "gamma": 90.0}, "bulk_modulus_at_fixed_shape_and_sites_GPa": 94}, "structures_r2SCAN": {"about": "The atoms are those nearest the guest, in Å from it, with z along the fault's normal.", "cell_ang": [[8.669, -5.005, 0.0], [0.0, 10.01, 0.0], [-2.89, -1.668, 23.551]], "at_a_height_of_1.16_ang": ["Sc 0.000 0.000 0.000", "Al -1.478 2.447 0.035", "Al -2.861 0.054 0.035", "Al -0.106 1.669 -2.342", "Al -1.501 -0.745 -2.343", "Al 2.903 0.060 0.026", "Al 1.396 -2.551 0.029", "Sc 1.423 -0.824 -2.400", "Al -0.066 1.711 2.374", "Al -1.519 -0.804 2.376", "Sc 1.404 -0.818 2.470", "Sc 1.403 2.618 0.007", "Sc -1.569 -2.528 0.007", "Al -2.864 1.650 -2.313", "Al 2.794 1.701 2.377", "Al -0.081 -3.281 2.377", "Al 2.879 1.652 -2.332", "Al 0.006 -3.324 -2.333", "Al -2.951 1.699 2.378", "Al -0.058 0.033 -4.710", "Al 4.262 2.447 0.028", "Al 0.008 -4.920 0.027", "Al 4.281 -0.725 -2.333", "Al 2.767 -3.350 -2.331", "Al 2.841 -3.301 2.381", "Sc 4.302 -2.488 0.005", "Al 1.364 0.885 4.755", "Al -0.088 -1.629 4.756", "Al -2.962 -3.296 2.390", "Sc -1.509 4.226 -2.306"], "at_the_reference": ["Sc 0.000 0.000 0.000", "Al 2.904 0.011 0.014", "Al 1.442 -2.520 0.014", "Al -2.905 -0.008 -0.007", "Al -1.445 2.521 -0.008", "Al -0.014 -1.673 -2.377", "Al 1.442 0.848 -2.379", "Al 0.008 1.676 2.380", "Al -1.447 -0.845 2.383", "Sc -1.482 -2.565 0.001", "Sc 1.480 2.568 0.002", "Sc -1.489 0.860 -2.430", "Sc 1.484 -0.858 2.440", "Al 2.869 -1.656 -2.357", "Al -2.877 1.660 2.363", "Al -2.882 -1.661 -2.366", "Al -0.002 3.327 -2.366", "Al 2.877 1.665 2.371", "Al -0.004 -3.324 2.370", "Sc 4.333 -2.501 0.002", "Al -0.002 -5.004 0.004", "Al 2.893 3.340 -2.378", "Sc 1.440 -4.184 -2.368", "Sc 4.343 0.845 -2.368", "Al -2.897 -3.338 2.382", "Al 2.898 -3.347 2.372", "Al -2.902 3.350 -2.367", "Sc -4.348 -0.843 2.376", "Sc -1.446 4.187 2.377", "Al 0.005 1.668 -4.744"]}, "run_times": ["r²SCAN relaxation of the perfect crystal, in the DFT code (4 atoms): 14 s on 8 vCPUs (AMD EPYC).", "a search of a boundary's structures on the learned potential PET-MAD (40 atoms): 38 s on 16 vCPUs (Intel Xeon).", "r²SCAN relaxation of a fault, with single points of it and of the perfect crystal, in the DFT code (40 atoms): 290 s on 16 vCPUs (AMD EPYC).", "a search of a guest's sites and forms on the learned potential PET-MAD (120 atoms): 41 s on 16 vCPUs (AMD EPYC).", "r²SCAN runs of the wide cell without a guest, in the DFT code, 2 runs (120 atoms): 85 to 127 s each on 16 vCPUs (AMD EPYC, Intel Xeon).", "r²SCAN relaxation and single point of a guest at one site, in the DFT code, 5 runs (120 atoms): 764 to 1,235 s each on 16 vCPUs (AMD EPYC, Intel Xeon).", "PBEsol search for the perfect crystal's volume, in the DFT code (4 atoms): 5 s on 8 vCPUs (AMD EPYC).", "PBEsol single points on r²SCAN's structures, in the DFT code, 3 runs (120 atoms): 150 to 191 s each on 16 vCPUs (AMD EPYC).", "RPBE search for the perfect crystal's volume, in the DFT code (4 atoms): 6 s on 8 vCPUs (AMD EPYC).", "RPBE single points on r²SCAN's structures, in the DFT code, 3 runs (120 atoms): 156 to 177 s each on 16 vCPUs (AMD EPYC)."]}